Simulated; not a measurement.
{"property": "how strain changes a point defect's energies", "host": "wurtzite GaN", "formula": "GaN", "defect": "Si on a site of Ga paired with Zn on a site of Ga", "symbol": "Si_Ga–Zn_Ga", "method": "Plane-wave PAW DFT, in a supercell of 156 sites with one k-point away from Γ, Gaussian smearing of 0.01 eV and no symmetry, at 0 K and without vibrations, dispersion or spin–orbit coupling. Each charge starts from its own lowest site, structure and spin, which a search of many sites, rebonded shapes and random moves had found in r²SCAN and HSE06, without strain and with an older build. HSE06 relaxed the atoms to 0.005 eV/Å without strain, and to 0.01 at each strain of the series. DD-r²SCAN and r²SCAN each moved the atoms again, without strain. Each method has its own lattice and elastic constants, and its cutoff's middle is 510 eV in HSE06, 570 eV in DD-r²SCAN and 570 eV in r²SCAN. DD-r²SCAN is a dielectric-dependent global hybrid on r²SCAN, whose 18.4% of exact exchange is the inverse of r²SCAN's optical permittivity. G₀W₀ gives only the slope of the host's gap, on r²SCAN's orbitals and lattice and among 6×6×2 k-points, and warned that its gap or screening isn't converged. Each relaxed cell was searched for lower electronic states. A strained one starts from the unstrained structure and magnetic order, so another form may come lower under strain. Dipoles come from the stress less the perfect supercell's, averaged over the defect's own symmetry.", "known_error": "Against measurements, and as a share of their mean size, HSE06 missed the volumes of 12 dopants in Si, Ge, GaAs and diamond by 20% on average, the pressure shifts of 16 levels in Si, Ge, GaAs and InP by 19%, and the traceless dipoles of 6 defects in Si and diamond by 26%, with every clear sign right. Most of those levels' shifts are largely the band's own. No other host was checked, and so no oxide or nitride.", "definitions": "Strain and stress are positive in tension. The conventional cell's a lies along x and its b in the plane of x and y, and tensors are listed as xx, yy, zz, yz, xz and xy. The elastic dipole is minus the formation energy's slope in the strain, with the atoms' chemical potentials fixed. The relaxation volume is that energy's slope in the pressure, where 1 Å³ is 6.24 meV/GPa. It's the crystal's change of volume at a fixed number of sites. An atom's listed neighbours are only its nearest, and may leave out bonds that are over about a tenth longer. Under biaxial strain the crystal is a film on the named plane with a free face, and under uniaxial stress a bar along the named direction with free sides, both by linear elasticity. Slopes are for the printed orientation under each equivalent plane or direction. The series takes at each sign the one that lowers the energy most, as if the defect could turn. The values hold only for the printed form and its copies under the host's symmetry. Any form on an unlike site or along an unlike bond (basal instead of along c, or the reverse) wasn't strained, though it can lie close in energy and have slopes of the other sign.", "notes": [], "host_crystal": {"space_group": "P6_3mc", "a_b_c_Å": {"HSE06": [3.185, 3.185, 5.178], "DD-r²SCAN": [3.171, 3.171, 5.157], "r²SCAN": [3.184, 3.184, 5.184]}, "volume_per_atom_Å3": {"HSE06": 11.37, "DD-r²SCAN": 11.23, "r²SCAN": 11.38}, "bulk_modulus_GPa": {"HSE06": 199, "DD-r²SCAN": 209, "r²SCAN": 196}, "elastic_constants_in_HSE06_GPa": {"C11": 368, "C12": 134, "C13": 96, "C33": 402, "C44": 101, "C66": 117}, "band_gap_eV": {"HSE06": 3.22, "DD-r²SCAN": 3.81, "r²SCAN": 2.37}, "gap_under_pressure_meV_per_GPa": {"HSE06": 38.6, "DD-r²SCAN": 37.6, "r²SCAN": 35.7, "G₀W₀": 46.2}}, "states": [{"charge": 0, "net_spin_μB": 0, "structure_in_HSE06": {"point_group_within_0.1_Å": "1", "in_words": "One Zn has 4 N at 2.01 to 2.10 Å, and lies on a site of Ga, which in the perfect crystal has 4 neighbours at a mean 1.95 Å. One Si has 4 N at 1.74 to 1.79 Å, and lies on a site of Ga, which in the perfect crystal has 4 neighbours at a mean 1.95 Å.", "nearest_atoms_Å": ["Zn 0.81 1.37 0.01", "Si -0.81 -1.37 -0.01", "N -0.86 0.26 -0.61", "N 0.66 -2.22 -0.59", "N -0.80 -1.38 1.78", "N -2.26 -2.25 -0.58", "N 2.45 0.43 -0.66", "N 0.79 3.27 -0.66", "N 0.80 1.38 2.03"]}, "Bader_charges_and_volumes_in_HSE06": "Zn +1.13 e and 10.4 Å³; Si +3.12 e and 3.5 Å³; the perfect host's Ga +1.69 e and 9.1 Å³; the perfect host's N -1.69 e and 13.7 Å³", "elastic_dipole_eV": {"HSE06": [-5.0, -4.4, -5.1, 0.1, -0.1, 0.5], "DD-r²SCAN": [-5.0, -4.5, -5.2, 0.1, -0.1, 0.5], "r²SCAN": [-5.0, -4.5, -5.1, 0.0, -0.1, 0.5]}, "relaxation_volume_Å3": {"HSE06": -3.9, "DD-r²SCAN": -3.7, "r²SCAN": -4.0}, "slopes_of_the_formation_energy": {"meV_per_%_of_biaxial_strain": {"(0 0 1)": {"HSE06": 69, "DD-r²SCAN": 70, "r²SCAN": 71}}, "meV_per_%_of_strain_under_uniaxial_stress": {"[1 0 0], [0 1 0]": {"HSE06": 27, "DD-r²SCAN": 28, "r²SCAN": 28}, "[1 1 0]": {"HSE06": 16, "DD-r²SCAN": 15, "r²SCAN": 17}}}}], "agreement_of_the_methods": "Each of the defect's volumes and slopes has 3 methods. Of the 4 that aren't close to zero, they agree on every sign, and their range is a median 4% of the largest size.", "series_in_HSE06": {"hydrostatic_pressure": {"volume_change_%": [-1.5, 0.0, 1.5], "pressure_GPa": [3.09, 0.0, -2.88], "band_gap_eV": [3.341, 3.225, 3.11], "charge_0": {"change_in_formation_energy_meV": [-74, 0, 70], "mean_distance_from_Zn_to_its_4_nearest_N_Å": [2.023, 2.036, 2.048], "mean_distance_from_Si_to_its_4_nearest_N_Å": [1.771, 1.778, 1.786]}}, "biaxial_strain_on_(0 0 1)": {"strain_%": [-2.0, -1.0, 0.0, 1.0, 2.0], "stress_GPa": [-9.77, -4.71, 0.0, 4.37, 8.4], "volume_change_per_unit_strain": 1.52, "band_gap_eV": [3.321, 3.282, 3.225, 3.094, 2.944], "charge_0": {"change_in_formation_energy_meV": [-152, -73, 0, 66, 124], "mean_distance_from_Zn_to_its_4_nearest_N_Å": [2.009, 2.022, 2.036, 2.05, 2.064], "mean_distance_from_Si_to_its_4_nearest_N_Å": [1.764, 1.771, 1.778, 1.786, 1.793]}}, "uniaxial_stress_along_[1 0 0]_unless_another_is_named": {"strain_%": [-1.0, 0.0, 1.0], "stress_GPa": [-3.15, 0.0, 3.02], "volume_change_per_unit_strain": 0.52, "band_gap_eV": [3.206, 3.225, 3.166], "charge_0": {"direction": ["[1 0 0]", null, "[1 1 0]"], "change_in_formation_energy_meV": [-28, 0, 15], "mean_distance_from_Zn_to_its_4_nearest_N_Å": [2.032, 2.036, 2.042], "mean_distance_from_Si_to_its_4_nearest_N_Å": [1.776, 1.778, 1.78]}}}, "run_times": ["HSE06 relaxation and search for lower states of the perfect supercell, in the DFT code (156 atoms): 30 s on one H200.", "HSE06 relaxation and search for lower states, in the DFT code (156 atoms): 43 s on one H100.", "HSE06 relaxations and searches for lower states under strain of the perfect supercell, in the DFT code, 3 runs (156 atoms): 46 to 88 s each on one H200.", "HSE06 relaxations and searches for lower states under strain of the perfect supercell, in the DFT code (156 atoms): 52 s on one H100.", "HSE06 relaxations and searches for lower states under strain, in the DFT code (156 atoms): 180 s on one H100.", "DD-r²SCAN relaxation and search for lower states of the perfect supercell, in the DFT code (156 atoms): 40 s on one H200.", "DD-r²SCAN relaxation and search for lower states, in the DFT code (156 atoms): 38 s on one H100.", "r²SCAN relaxation and search for lower states of the perfect supercell, in the DFT code (156 atoms): 181 s on 8 vCPUs (AMD EPYC).", "r²SCAN relaxation and search for lower states, in the DFT code (156 atoms): 189 s on 8 vCPUs (AMD EPYC 9755)."]}